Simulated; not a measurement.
{"property": "ideal tensile strength", "host": "HfC", "host_structure": "rock-salt", "load": "tension along [1 1 0]", "series": ["Ideal strengths of rock-salt HfC", "The ideal strength of rock-salt crystals in tension along [1 1 0]"], "definition": "The crystal is stretched along [1 1 0], which is z, with its atoms and the other five stresses relaxed. The x axis is along [0 0 1]. The ideal strength is the first peak of the true stress against the engineering strain, along a path that keeps the cell's periodicity and the symmetry that the load leaves. It is an upper bound for a crystal with no defects, and real ones usually fail far below it.", "method": "r²SCAN, PBEsol and RPBE each relaxed the crystal and followed its own path, in VASP 6.6.1 (a patched build), in a cell of 2 atoms with 5,832 k-points and Methfessel–Paxton smearing of 0.2 eV. All values are from plane waves to 600 eV and the PAW datasets Hf_sv_GW and C_GW_new. Stresses were corrected for the basis's Pulay stress. An optimiser of ours relaxed whatever the load's symmetry leaves free, until what was left should change the stress by about 1% or 0.02 GPa, though a point, even the peak, can be some 6% high where the crystal is about to give way. The highest point was then nudged, within that symmetry, and relaxed again more tightly. A fall of under 2% or 0.12 GPa isn't counted as a peak. The peak is the highest calculated point, so its strain can be off by half a step, and its stress can be about 2% low. The runs had no spin, and at the highest stress a start from parallel moments found no lower state. r²SCAN's path was tested near its highest stress, and further back if it was unstable there. The test took the phonons by finite displacements (Phonopy), at the 16 wavevectors of a supercell of 32 atoms with 216 k-points, and long waves in every direction from the elastic constants under that stress. It misses instabilities at other wavevectors, and any that has healed by that strain. Wavevectors are in the conventional cell's reciprocal vectors. A long wave's stiffness isn't given where a phonon at Γ is imaginary. There is no spin–orbit coupling, zero-point motion or temperature.", "known_errors": "On the cases calculated so far, the main method missed its check against published measurements, most of them taken from abstracts or at second hand: the limit in tension should be at least the strength of the best whiskers, nanowires and sheets, and was 2.4 times that at the median of 31 axes. But it was over 10% below in 5, mostly fcc metals along [1 1 0], whose measurements are themselves doubtful. Over all, the order was right in 84% of the pairs whose measurements differ by over 30%. In a sample of cases, a finer k-mesh with less smearing moved most peaks by under 1%, but several metals' by up to 7%. Where a curve pauses, the mesh can also decide whether that pause counts as the first peak, and so change the value severalfold. Single points in a second code, our DFT code, on the same structures gave most peak stresses within 2%, and all over 1 GPa within 6%. A metal's first slope is less certain than its peak. ", "peak_stress_GPa": {"r2SCAN": 60.2, "PBEsol": 59.3, "RPBE": 52.8}, "agreement": "The methods span 7.4 GPa, or 13% of their mean size.", "strain_at_the_peak_percent": {"r2SCAN": 27.5, "PBEsol": 27.5, "RPBE": 27.5}, "how_the_path_ends": {"r2SCAN, PBEsol and RPBE": "The stress passes through a smooth peak."}, "earlier_instability": "In r²SCAN the path becomes unstable at about 15.1% strain and 48.3 GPa, which is 80% of its highest stress, by a soft phonon at q = (1, 0, 0). Beyond that the crystal would leave this path. It may fail there, or turn into a less symmetric form that carries more, which wasn't followed.", "peak_stress_over_modulus_under_this_load_r2SCAN": 0.131, "unstrained_crystal": {"space_group": "Fm-3m (225)", "conventional_cell_to_which_the_indices_refer": {"r2SCAN": {"a_ang": 4.641}, "PBEsol": {"a_ang": 4.613}, "RPBE": {"a_ang": 4.681}}, "modulus_under_this_load_from_the_elastic_constants_r2SCAN_GPa": 461, "the_same_from_a_parabola_through_the_path's_first_three_points_r2SCAN_GPa": 462, "structure_r2SCAN": {"cell_ang": [[2.32, -1.641, 1.641], [2.32, 1.641, 1.641], [0.0, 0.0, 3.282]], "atoms_ang": ["Hf 0.000 0.000 0.000", "C 2.320 0.000 3.282"]}}, "path_r2SCAN": {"columns": ["strain_percent", "stress_GPa", "energy_meV_per_atom", "volume_change_percent", "strain_along_x_percent", "strain_along_y_percent", "the_Hf–C_bond_that_stretches_most_ang"], "rows": ["0.0 | 0.0 | 0.0 | 0.0 | 0.0 | 0.0 | 2.32", "1.0 | 4.53 | 1.8 | 0.6 | -0.2 | -0.2 | 2.329", "2.5 | 11.0 | 10.8 | 1.5 | -0.4 | -0.6 | 2.343", "5.0 | 20.8 | 41.5 | 3.1 | -0.8 | -0.9 | 2.368", "7.5 | 29.3 | 89.5 | 4.7 | -1.3 | -1.3 | 2.395", "10.0 | 36.7 | 152.1 | 6.4 | -1.7 | -1.6 | 2.422", "12.5 | 43.0 | 227.1 | 8.0 | -2.2 | -1.8 | 2.45", "15.0 | 48.2 | 312.3 | 9.7 | -2.6 | -2.0 | 2.479", "17.5 | 52.4 | 405.7 | 11.5 | -3.0 | -2.1 | 2.509", "20.0 | 55.6 | 505.4 | 13.3 | -3.4 | -2.3 | 2.539", "22.5 | 58.0 | 609.7 | 15.0 | -3.8 | -2.4 | 2.57", "25.0 | 59.5 | 717.1 | 16.6 | -4.2 | -2.6 | 2.6", "27.5 | 60.2 | 825.9 | 18.2 | -4.5 | -2.9 | 2.63", "30.0 | 60.2 | 934.6 | 19.9 | -4.9 | -3.1 | 2.661", "32.5 | 59.7 | 1042.0 | 21.2 | -5.1 | -3.6 | 2.689", "35.0 | 58.6 | 1147.2 | 22.5 | -5.1 | -4.4 | 2.715"]}, "tests_of_stability_r2SCAN": {"columns": ["strain_percent", "lowest_phonon", "stiffness_of_the_softest_long_wave_GPa"], "rows": ["15.0 | 0.38 THz at q = (1, 0, 0) | 40.1", "17.5 | 3.30i THz at Γ | –", "20.0 | 6.24i THz at Γ | –", "22.5 | 7.95i THz at Γ | –"]}, "path_PBEsol_strain_percent_and_stress_GPa": "0.0 0.01; 1.0 4.34; 2.5 10.5; 5.0 20.1; 7.5 28.5; 10.0 35.8; 12.5 42.1; 15.0 47.3; 17.5 51.5; 20.0 54.8; 22.5 57.2; 25.0 58.6; 27.5 59.3; 30.0 59.3; 32.5 58.5; 35.0 56.3", "path_RPBE_strain_percent_and_stress_GPa": "0.0 0.0; 1.0 4.07; 2.5 9.86; 5.0 18.6; 7.5 26.3; 10.0 32.8; 12.5 38.3; 15.0 42.9; 17.5 46.5; 20.0 49.3; 22.5 51.3; 25.0 52.3; 27.5 52.8; 30.0 52.7; 32.5 52.2; 35.0 51.0", "at_the_highest_stress_r2SCAN": {"space_group": "Immm (71)", "stresses_xx_yy_zz_yz_xz_xy_GPa_tension_positive": [0.0, -0.08, 60.2, 0.0, 0.0, 0.0], "bonds_in_the_cell_with_their_lengths_unstrained_and_here_ang": ["4 Hf–C: 2.32 to 2.63", "2 Hf–C: 2.32 to 2.22"], "structure": {"cell_ang": [[2.216, -1.594, 2.092], [2.216, 1.594, 2.092], [0.0, 0.0, 4.184]], "atoms_ang": ["Hf 0.000 0.000 0.000", "C 2.216 0.000 4.184"]}}, "run_times": ["r²SCAN relaxation of the crystal, in VASP (2 atoms): 259 s on 16 vCPUs (AMD EPYC).", "r²SCAN relaxations along the path, in VASP (2 atoms): 979 s on 16 vCPUs (AMD EPYC).", "r²SCAN single point at the peak, and a trial of moments, in VASP (2 atoms): 248 s on 16 vCPUs (AMD EPYC).", "r²SCAN phonons and stiffness of the unstrained crystal, in VASP (32 atoms): 1,386 s on 32 vCPUs (AMD EPYC).", "r²SCAN phonons and stiffness of the strained crystal, in VASP, 4 runs (32 atoms): 1,957 to 4,239 s each on 32 vCPUs (AMD EPYC).", "PBEsol relaxation of the crystal, in VASP (2 atoms): 28 s on 16 vCPUs (Intel Xeon).", "PBEsol relaxations along the path, in VASP (2 atoms): 1,046 s on 16 vCPUs (AMD EPYC).", "RPBE relaxation of the crystal, in VASP (2 atoms): 29 s on 16 vCPUs (AMD EPYC).", "RPBE relaxations along the path, in VASP (2 atoms): 507 s on 16 vCPUs (Intel Xeon)."]}